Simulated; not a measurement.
{"formula": "MgAs2O6", "space_group": "P6_3/mcm", "property": "effective masses", "method": {"name": "r²SCAN without spin–orbit coupling or phonons, as the bare bands' conductivity masses, averaged over each edge's carriers at 300 K", "program": "The DFT code and BoltzTraP2 26.3.1", "known_error": "In our tests against HSE06 with spin–orbit coupling, r²SCAN's mean masses were 8% off for the electrons of 12 semiconductors and 13% off for the holes of nine, which were mostly too light."}, "notes": ["A carrier's mass is the harmonic mean over directions.", "The distance to the next band is the least at one k-point, among the states within 0.1 eV of the edge.", "The remaining notes are on the crystal's structure and ground state.", "The gap in r²SCAN is typically 20 to 30% too narrow, by our tests."], "structure": {"cell": {"a": 4.751, "c": 9.483}, "sites": [["Mg", "2a", 0, 0, 0.25], ["As", "4d", "1/3", "2/3", 0], ["O", "12k", 0.363, 0, 0.1072]], "relaxed_in": "r²SCAN", "starting_structure": "a guess, made by putting other elements into another crystal's structure, and relaxing or resizing it with learned potentials"}, "values": {"electron_mass_mₑ": 0.4, "electron_masses_by_direction_mₑ": {"in the ab plane": 0.37, "along c": 0.47}, "electron_density_of_states_mass_mₑ": 0.39, "effective_density_of_conduction_states_at_300_K_per_cm3": 6.2e+18, "conduction_bottom_at": "Γ", "distance_to_the_next_conduction_band_eV": 1.15, "hole_mass_mₑ": 2.6, "hole_masses_by_direction_mₑ": {"in the ab plane": 30, "along c": 0.93}, "hole_density_of_states_mass_mₑ": 15, "effective_density_of_valence_states_at_300_K_per_cm3": 1.4e+21, "valence_top_at": "M", "distance_to_the_next_valence_band_eV": 0.06}, "ground_state": {"method": "r²SCAN", "program": "dft", "energy_above_hull_meV_per_atom": 47, "magnetic_order": "none"}, "notes_on_the_results": {"notes": ["The remaining notes are on the crystal's structure and ground state.", "The crystal lies 47 meV per atom above another structure of this formula, one built by analogy with a form of CaAs₂O₆, in space group P-31m."]}, "run_times": {"this_property": ["r²SCAN single point with band energies, 2 runs (18 atoms, 75 k-points): 6 s (bands at 1 k-point) and 12 s (bands at 36 k-points) on 4 vCPUs (AMD EPYC).", "r²SCAN single point with band energies, 4 runs (18 atoms, 75 k-points): from 11 s (bands at 223 k-points) to 17 s (bands at 320 k-points) on 16 vCPUs (AMD EPYC), summing to 50 s.", "BoltzTraP2, band interpolation and Boltzmann transport (18 atoms, 7 bands, 471 irreducible k-points): 7 s on 4 vCPUs (Intel Xeon).", "Together these used 15 vCPU-minutes."]}}